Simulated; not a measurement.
{"title": "Ordered monolayers of R–OH (R = dodecyl) on bare Ru(0001)", "method": "Plane-wave PAW DFT in VASP 6.6.1, at 0 K with no vibrations. rev-vdW-DF2 relaxed the structures, and r²SCAN+rVV10, optB88-vdW and BEEF-vdW are single points on those. The three vdW-DFs use VASP's recommended PAW datasets at 500 eV, and r²SCAN+rVV10 harder ones at 600 eV. The single points have real-space projectors, a dipole correction and on a metal a finer mesh of k-points than the relaxations. Smearing is Gaussian, of 0.15 eV on a metal and otherwise 0.03, and energies are extrapolated to none. At each density, rigid molecules with extended chains were packed from random starts, the learned potential PET-MAD-S with D3 relaxed and varied the best of those, and DFT relaxed the lowest few. The free molecule is the lowest of up to four conformers, with its chain extended.", "known_errors": "This kind of calculation missed our marks against measured monolayers, each of which was compared at its measured density, or else at the one with the lowest energy per molecule. For 33 layers the change of work function was off by 0.5 to 0.6 eV (69 to 87%, by the functional), mostly too negative, which is about as poor as guessing one value. Only 8 of those were measured from a clean face, and there rev-vdW-DF2 was off by 0.4 eV (56%). The tilts of 22 were off by 23° (109%), mostly too large. The thicknesses of 13 were off by 18%, and the densities of 18 by 19%, both mostly too small. The energies are unchecked. A second, harder search of 55 random layers found a packing over 0.1 eV lower for 3 of them, by up to 0.3 eV (16%). It moved their changes of work function, which depend strongly on the packing, by about 0.14 eV (12%) on average, and by up to 1.6 eV. Finer k-points moved 16 layers' energies by at most 0.02 eV (0.3% on average). The layer is a perfect crystal with at most three molecules in its cell, on a flat face. So small a cell can space the heads unevenly, which overstates a layer's crowding. A real layer has disordered chains, domains and pinholes, and may rebuild the face, as thiolates do on Cu, Ag and Au by binding adatoms. The search started from the stated form of the head, with acidic protons free to move, so another form may be lower. No barrier to forming the layer, or to its falling apart, was calculated. The energies leave out the entropy that a gas loses on binding, and any solvent, so they don't by themselves say which density forms. ", "face": {"name": "bare Ru(0001)", "made": "The slab was cut from the bulk crystal, with 4 atomic layers. The lowest 2 are held at the bulk's places. It keeps the lattice constants of r²SCAN+rVV10, and was relaxed again in each layer's own cell."}, "molecule": {"formula": "C₁₂H₂₆O", "smiles": "OCCCCCCCCCCCC", "R": "dodecyl"}, "equation": "R–OH → RO* + ½ H₂", "notation": "* marks what is on the face, and a negative energy is downhill from the clean face and the gas. A tilt is from the face's normal, and the thickness runs from the clean face's highest atom to each molecule's highest, both other than H, and is averaged over the cell's molecules. The change of work function is that of the vacuum level over the face, against that under the slab.", "layers": [{"molecules_per_nm²": 5.29, "area_per_molecule_Å²": 18.9, "molecules_in_the_cell": 1, "k_points": "10×10", "energy_of_the_equation_per_molecule_eV": {"rev-vdW-DF2": -1.65, "r²SCAN+rVV10": -1.7, "optB88-vdW": -2.06, "BEEF-vdW": -1.28}, "energy_per_area_in_rev-vdW-DF2_eV_per_nm²": -8.7, "change_of_work_function_eV": {"rev-vdW-DF2": -2.2, "r²SCAN+rVV10": -2.12, "optB88-vdW": -2.16, "BEEF-vdW": -2.0}, "work_function_of_the_clean_slab_eV": {"rev-vdW-DF2": 5.35, "r²SCAN+rVV10": 5.16, "optB88-vdW": 5.31, "BEEF-vdW": 5.23}, "tilt_of_each_tail_degrees": [7], "thickness_Å": 16.7, "gauche_bonds_within_the_cell's_tails": 0, "each_molecule's_bonds_to_the_face_Å": ["O–Ru 2.16, O–Ru 2.19, O–Ru 2.20"], "packings_relaxed_with_the_potential": 52, "DFT's_other_packings_above_it_eV_per_molecule": [0.0, 0.43]}, {"molecules_per_nm²": 4.54, "area_per_molecule_Å²": 22.0, "molecules_in_the_cell": 2, "k_points": "5×9", "energy_of_the_equation_per_molecule_eV": {"rev-vdW-DF2": -1.71, "r²SCAN+rVV10": -1.84, "optB88-vdW": -2.14, "BEEF-vdW": -1.13}, "energy_per_area_in_rev-vdW-DF2_eV_per_nm²": -7.8, "change_of_work_function_eV": {"rev-vdW-DF2": -2.06, "r²SCAN+rVV10": -2.02, "optB88-vdW": -2.03, "BEEF-vdW": -1.89}, "work_function_of_the_clean_slab_eV": {"rev-vdW-DF2": 5.34, "r²SCAN+rVV10": 5.16, "optB88-vdW": 5.32, "BEEF-vdW": 5.23}, "tilt_of_each_tail_degrees": [39, 40], "thickness_Å": 13.6, "gauche_bonds_within_the_cell's_tails": 0, "each_molecule's_bonds_to_the_face_Å": ["O–Ru 2.16, O–Ru 2.17, O–Ru 2.19", "O–Ru 2.15, O–Ru 2.16, O–Ru 2.20"], "packings_relaxed_with_the_potential": 80, "DFT's_other_packings_above_it_eV_per_molecule": [0.03, 0.09]}, {"molecules_per_nm²": 3.97, "area_per_molecule_Å²": 25.2, "molecules_in_the_cell": 1, "k_points": "8×9", "energy_of_the_equation_per_molecule_eV": {"rev-vdW-DF2": -1.73, "r²SCAN+rVV10": -1.83, "optB88-vdW": -2.15, "BEEF-vdW": -1.27}, "energy_per_area_in_rev-vdW-DF2_eV_per_nm²": -6.9, "change_of_work_function_eV": {"rev-vdW-DF2": -2.04, "r²SCAN+rVV10": -2.02, "optB88-vdW": -2.0, "BEEF-vdW": -1.88}, "work_function_of_the_clean_slab_eV": {"rev-vdW-DF2": 5.34, "r²SCAN+rVV10": 5.17, "optB88-vdW": 5.32, "BEEF-vdW": 5.23}, "tilt_of_each_tail_degrees": [46], "thickness_Å": 12.5, "gauche_bonds_within_the_cell's_tails": 0, "each_molecule's_bonds_to_the_face_Å": ["O–Ru 2.16, O–Ru 2.17, O–Ru 2.17"], "packings_relaxed_with_the_potential": 59, "DFT's_other_packings_above_it_eV_per_molecule": [0.11, 0.11]}], "between_the_densities": {"molecules_per_nm²_with_the_lowest_energy_per_molecule": {"rev-vdW-DF2": 3.97, "r²SCAN+rVV10": 4.54, "optB88-vdW": 3.97, "BEEF-vdW": 5.29}, "one_density_is_within_0.05_eV_of_the_lowest_in_every_method": true, "energy_of_each_added_molecule_eV": {"from 3.97 to 4.54 per nm²": {"rev-vdW-DF2": -1.6, "r²SCAN+rVV10": -1.9, "optB88-vdW": -2.1, "BEEF-vdW": -0.2}, "from 4.54 to 5.29 per nm²": {"rev-vdW-DF2": -1.2, "r²SCAN+rVV10": -0.8, "optB88-vdW": -1.6, "BEEF-vdW": -2.2}}, "note": "An added molecule's energy is a small difference between two layers, which magnifies their errors several times."}, "structure_of_one_layer": {"molecules_per_nm²": 4.54, "cell_Å": [[-9.44, 2.336, 0.0], [0.0, -4.671, 0.0], [0.0, 0.0, 42.0]], "atoms_Å": ["Ru -6.74 -0.78 1.00 held", "Ru -5.39 -1.56 3.13 held", "Ru -6.74 -0.77 5.29", "Ru -5.35 -1.55 7.33", "Ru -8.09 1.56 1.00 held", "Ru -6.74 0.78 3.13 held", "Ru -8.09 1.55 5.23", "Ru -6.78 0.77 7.36", "Ru -4.05 -0.78 1.00 held", "Ru -2.70 -1.56 3.13 held", "Ru -4.04 -0.78 5.27", "Ru -2.69 -1.56 7.36", "Ru -5.39 -3.11 1.00 held", "Ru -4.05 0.78 3.13 held", "Ru -5.40 -3.13 5.27", "Ru -4.05 0.83 7.35", "Ru -1.35 -0.78 1.00 held", "Ru 0.00 -1.56 3.13 held", "Ru -1.35 -0.79 5.29", "Ru -0.01 -1.57 7.37", "Ru -2.70 -3.11 1.00 held", "Ru -1.35 -3.89 3.13 held", "Ru -2.69 -3.12 5.26", "Ru -1.36 -3.89 7.33", "Ru 0.00 -3.11 1.00 held", "Ru -8.09 -1.56 3.13 held", "Ru -0.00 -3.11 5.28", "Ru -8.10 -1.61 7.33", "O -4.07 2.36 8.88", "C -4.10 2.30 10.31", "C -2.90 1.54 10.85", "C -3.01 1.26 12.35", "C -1.87 0.39 12.86", "C -2.01 0.01 14.34", "C -0.89 -0.89 14.85", "C -1.06 -1.28 16.32", "C 0.05 -2.18 16.85", "C -0.16 -2.59 18.31", "C 0.95 -3.48 18.87", "C 0.71 -3.89 20.32", "C 1.85 -4.74 20.89", "H -5.04 1.79 10.60", "H -4.14 3.33 10.70", "H -1.98 2.11 10.62", "H -2.83 0.58 10.29", "H -3.97 0.74 12.55", "H -3.04 2.20 12.91", "H -1.82 -0.54 12.26", "H -0.91 0.91 12.70", "H -2.99 -0.49 14.49", "H -2.05 0.94 14.95", "H 0.08 -0.38 14.72", "H -0.85 -1.80 14.23", "H -1.12 -0.36 16.94", "H -2.04 -1.79 16.45", "H 0.12 -3.09 16.22", "H 1.02 -1.67 16.74", "H -1.13 -3.11 18.40", "H -0.25 -1.68 18.93", "H 1.92 -2.95 18.79", "H 1.05 -4.39 18.24", "H 0.57 -2.99 20.94", "H -0.24 -4.45 20.39", "H 2.00 -5.66 20.30", "H 1.66 -5.03 21.93", "H 2.80 -4.18 20.87", "O -8.14 1.57 8.89", "C -8.38 1.91 10.27", "C -8.46 0.72 11.21", "C -7.13 0.25 11.82", "C -7.36 -0.67 13.03", "C -6.08 -1.10 13.75", "C -6.37 -2.00 14.96", "C -5.12 -2.40 15.74", "C -5.43 -3.30 16.95", "C -4.18 -3.69 17.75", "C -4.49 -4.56 18.96", "C -3.24 -4.95 19.75", "C -3.54 -5.80 20.99", "H -9.33 2.47 10.28", "H -7.56 2.60 10.57", "H -8.97 -0.11 10.67", "H -9.13 1.01 12.04", "H -6.57 1.14 12.16", "H -6.50 -0.24 11.06", "H -8.02 -0.15 13.75", "H -7.92 -1.58 12.71", "H -5.53 -0.20 14.09", "H -5.40 -1.63 13.05", "H -6.89 -2.91 14.62", "H -7.07 -1.48 15.64", "H -4.41 -2.92 15.07", "H -4.59 -1.49 16.09", "H -6.14 -2.78 17.61", "H -5.94 -4.21 16.60", "H -3.66 -2.77 18.08", "H -3.47 -4.21 17.09", "H -5.02 -5.48 18.64", "H -5.19 -4.03 19.63", "H -2.55 -5.50 19.08", "H -2.70 -4.04 20.06", "H -4.18 -5.25 21.70", "H -2.62 -6.10 21.52", "H -4.08 -6.73 20.71"]}, "run_times": ["rev-vdW-DF2 relaxation of a molecule in VASP, with the learned potential PET-MAD-S choosing the steps, 2 runs (39 atoms): 307 to 348 s each on 32 vCPUs (AMD EPYC).", "single points of a molecule in VASP, in rev-vdW-DF2, optB88-vdW, BEEF-vdW (39 atoms): 486 s on 32 vCPUs (AMD EPYC).", "single points of a molecule in VASP, in r²SCAN+rVV10 (39 atoms): 448 s on 32 vCPUs (AMD EPYC).", "rev-vdW-DF2 relaxation of a molecule in VASP, with the learned potential PET-MAD-S choosing the steps (2 atoms): 160 s on 8 vCPUs (AMD EPYC).", "single points of a molecule in VASP, in rev-vdW-DF2, optB88-vdW, BEEF-vdW (2 atoms): 206 s on 8 vCPUs (AMD EPYC).", "single points of a molecule in VASP, in r²SCAN+rVV10 (2 atoms): 183 s on 8 vCPUs (AMD EPYC).", "search over packings with the learned potential PET-MAD-S and D3, 2 runs (50 to 54 atoms): 200 to 281 s each on 16 vCPUs (AMD EPYC).", "rev-vdW-DF2 relaxation in VASP, with the learned potential PET-MAD-S choosing the steps, 10 runs (12 to 50 atoms): 644 to 5,831 s each on 16 vCPUs (AMD EPYC).", "single points in VASP, in rev-vdW-DF2, optB88-vdW, BEEF-vdW, 5 runs (12 to 50 atoms): 1,939 to 6,233 s each on 16 vCPUs (AMD EPYC).", "single points in VASP, in r²SCAN+rVV10, 6 runs (12 to 104 atoms): 1,396 to 17,677 s each on 32 vCPUs (AMD EPYC, Intel Xeon).", "single points in VASP, in rev-vdW-DF2, with spin (50 atoms): 1,369 s on 16 vCPUs (AMD EPYC).", "search over packings with the learned potential PET-MAD-S and D3 (104 atoms): 596 s on 32 vCPUs (AMD EPYC).", "rev-vdW-DF2 relaxation in VASP, with the learned potential PET-MAD-S choosing the steps, 6 runs (54 to 104 atoms): 805 to 4,374 s each on 32 vCPUs (AMD EPYC).", "single points in VASP, in rev-vdW-DF2, optB88-vdW, BEEF-vdW, 3 runs (54 to 104 atoms): 2,365 to 4,991 s each on 32 vCPUs (AMD EPYC).", "single points in VASP, in rev-vdW-DF2, with spin, 2 runs (54 to 104 atoms): 683 to 1,989 s each on 32 vCPUs (Intel Xeon)."]}